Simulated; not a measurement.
{"material": "P2₁ HfZrO₄(10-2) [ferroelectric hafnia (210)] on Cm ScAl₃N₄(010) [wurtzite (11-20)]", "family": "junctions of semiconductors and insulators", "design": {"substrate": "ScAl3N4", "film": "HfZrO4 P2_1", "fit": 1}, "method": "One abrupt interface between two stoichiometric slabs in vacuum, at 0 K, with the film strained to the substrate. Indices are on the axes of each space group's standard setting. Each crystal was relaxed beforehand in r²SCAN+rVV10 in VASP. The learned potential PET-MAD ranked its faces and endings, and with D3 chose the arrangement, and but for magnetic metals and some other magnets set the film's thinning and inner displacements and each slab's far face, which DFT holds as they are. r²SCAN+rVV10 in our DFT code (PAW, 480 eV, dipole correction) relaxed up to 6 Å on each side of the interface, and the same atoms of each slab alone, for up to three pairs of endings. The values are those of the pair with the highest work of separation less the cost of its two cuts, which is the potential's less what the bare slabs gain in DFT. Band edges are those of the unstrained bulk crystals in HSE06, plus any spin–orbit shift from r²SCAN in VASP, lined up by the atoms' potentials in each slab's middle, and followed to the interface along any field there.", "check_against_measurements": {"summary": "The valence offsets were compared with published measurements on 103 pairs, whatever face was measured, and the conduction offsets on 40, many of them derived from measured gaps. They were 0.91 and 0.93 eV off (root mean square). Half of the valence offsets were within 0.38 eV, but 19 missed by over 1 eV, and the worst by 3.9 eV. Sorted afterwards, those with a face that is said to be made neutral by a partly filled plane, or with a warning of a field, did no better than predicting no change, and those with a gap of over 6 eV were about 1.2 eV off. The work and the dipole are unchecked. About a fifth of the library was added after this comparison: most of its magnets, ordered alloys and semimetals, every crystal of over 24 atoms, and those with Pr, Nd or a noble gas.", "properties": {"valence offset": {"bar": "missed, with a mean error in a change of 0.92 eV, against a bar of 0.35 and 1.76 for predicting no change", "least_change_taken_as_resolved": "0.95 eV"}, "conduction offset": {"bar": "missed, with a mean error in a change of 0.70 eV, against a bar of 0.35 and 1.42 for predicting no change", "least_change_taken_as_resolved": "0.95 eV"}}}, "known_limit": "Our DFT code often warns that a k-mesh, which is shifted off Γ, lacks the crystal's symmetry. For 107 bulk crystals with that warning, the HSE06 gaps were within 0.1 eV of VASP's. Its effect on the slabs is untested.", "warnings": ["ScAl₃N₄ is a small ordered cell, which stands for a crystal whose mixed atoms are usually disordered. Its gap and band edges may differ from a random one's by a few tenths of an eV.", "HfZrO₄ is a small ordered cell, which stands for a crystal whose mixed atoms are usually disordered. Its gap and band edges may differ from a random one's by a few tenths of an eV.", "Nothing tests how far the two crystals would react in time, or whether this interface could be grown. Other faces, endings or oxygen contents can give very different values."], "substrate": {"formula": "ScAl3N4", "space_group": "Cm", "lattice_lengths_A": [11.554, 3.202, 5.592], "face": "(010)", "cells_in_the_ending": 1, "outer_planes_before_relaxing": "ScAl₃N₄, ScAl₃N₄ at 1.6 Å", "on_the_relaxed_bare_face": "each element's outermost atom lies at a depth of 0.0 Å for Sc, 0.1 Å for N and 0.4 Å for Al", "hse06_gap_eV": 5.04, "r2scan_rvv10_gap_without_spin_orbit_coupling_eV": 4.23, "spin_orbit_coupling_included": false, "bare_ionisation_energy_eV": 6.02, "bare_electron_affinity_eV": 0.98}, "film": {"formula": "HfZrO4", "space_group": "P2_1", "lattice_lengths_A": [5.039, 5.06, 5.247], "face": "(10-2)", "cells_in_the_ending": 1, "outer_planes_before_relaxing": "HfO, ZrO at 0.3 Å, O₃ at 0.7 Å, O₂ at 1.1 Å", "on_the_relaxed_bare_face": "each element's outermost atom lies at a depth of 0.0 Å for O, 0.7 Å for Zr and 0.9 Å for Hf", "note": "The lattice lengths are the unstrained crystal's, and the bare levels the strained film's.", "hse06_gap_eV": 5.72, "r2scan_rvv10_gap_without_spin_orbit_coupling_eV": 4.6, "spin_orbit_coupling_included": true, "bare_ionisation_energy_eV": 7.67, "bare_electron_affinity_eV": 1.95}, "fit": "2 cells of HfZrO₄(10-2) on 2 of ScAl₃N₄(010), with [010] along [101], in 113.1 Å² and 384 atoms; the film is strained by −0.1% and −1.6% in the plane and +0.9% along its normal", "values": {"valence_offset_eV": -1.42, "conduction_offset_eV": -0.74, "work_of_separation_J_per_m2": 2.04, "shortest_distance_across_A": 1.8, "interface_dipole_eV": 0.22, "alignment": "staggered (type II), with the lower conduction edge in HfZrO₄ and the higher valence edge in ScAl₃N₄"}, "standard_errors": {}, "definitions": {"valence_offset_eV": "The film's valence edge less the substrate's.", "conduction_offset_eV": "The film's conduction edge less the substrate's.", "work_of_separation_J_per_m2": "The energy to part the interface into two relaxed slabs, with the film still strained.", "shortest_distance_across_A": "The shortest distance between an atom of the substrate and one of the film.", "interface_dipole_eV": "How far joining raises the film's levels against the substrate's, from where a common vacuum level puts them."}, "search": ["the learned potential PET-MAD, with D3's dispersion, relaxed 32 placings, and has a work of separation of 2.13 J/m² for this one", "ScAl₃N₄ ends, before relaxing and in one cell of its face, in ScAl₃N₄, ScAl₃N₄ at 1.6 Å", "HfZrO₄ ends, before relaxing and in one cell of its face, in HfO, ZrO at 0.3 Å, O₃ at 0.7 Å, O₂ at 1.1 Å", "ScAl₃N₄'s indices are on its ordered cell's axes, and its (010) is the (11-20) face of its parent wurtzite", "HfZrO₄'s indices are on its ordered cell's axes, and its (10-2) is the (210) face of its parent ferroelectric hafnia", "HfZrO₄ is chiral, and the search may have laid it in either hand"], "other_endings": [], "bonding": "shortest distance across 1.80 Å (O–Al, the film's atom first); contacts within 1.17 times their covalent radii and 0.7 Å of both atoms' shortest: O–Al 5.3 per nm² at 1.80–1.99 Å, O–Sc 2.7 per nm² at 2.09–2.45 Å, Hf–N 1.8 per nm² at 2.19–2.49 Å, Zr–N 3.5 per nm² at 2.23–2.56 Å", "structure": {"cell_A": [[0.0, 10.111, 0.0], [-11.184, 0.0, 0.0], [0.0, 0.0, 50.4]], "symbols": "Sc Al Al Al N N N N Sc Al Al Al N N N N Sc Al Al Al N N N N Sc Al Al Al N N N N Sc Al Al Al N N N N Sc Al Al Al N N N N Sc Al Al Al N N N N Sc Al Al Al N N N N Sc Al Al Al N N N N Sc Al Al Al N N N N Sc Al Al Al N N N N Sc Al Al Al N N N N Sc Al Al Al N N N N Sc Al Al Al N N N N Sc Al Al Al N N N N Sc Al Al Al N N N N Sc Al Al Al N N N N Sc Al Al Al N N N N Sc Al Al Al N N N N Sc Al Al Al N N N N Sc Al Al Al N N N N Sc Al Al Al N N N N Sc Al Al Al N N N N Sc Al Al Al N N N N Hf O Zr O O O O O O Zr O Hf Hf O Zr O O O O O O Zr O Hf Hf O Zr O O O O O O Zr O Hf Hf O Zr O O O O O O Zr O Hf Hf O Zr O O O O O O Zr O Hf Hf O Zr O O O O O O Zr O Hf Hf O Zr O O O O O O Zr O Hf Hf O Zr O O O O O O Zr O Hf Hf O Zr O O O O O O Zr O Hf Hf O Zr O O O O O O Zr O Hf Hf O Zr O O O O O O Zr O Hf Hf O Zr O O O O O O Zr O Hf Hf O Zr O O O O O O Zr O Hf Hf O Zr O O O O O O Zr O Hf Hf O Zr O O O O O O Zr O Hf Hf O Zr O O O O O O Zr O Hf", "substrate_atoms": 192, "positions_from_the_learned_potential_A": [[-2.88, 4.99, 6.5], [-1.11, 2.71, 7.08], [-2.58, 0.13, 6.95], [-1.18, 7.66, 6.98], [-0.95, 4.47, 6.78], [-2.73, 1.93, 6.87], [-1.04, 9.41, 6.58], [-2.81, 6.93, 6.86], [-5.57, 10.06, 8.18], [-3.72, 7.6, 8.32], [-5.61, 5.1, 8.27], [-3.76, 2.55, 8.32], [-3.59, 9.51, 8.31], [-5.59, 7.06, 8.33], [-3.86, 4.41, 8.19], [-5.59, 2.03, 8.37], [-2.82, 5.04, 9.85], [-0.91, 2.62, 9.96], [-2.75, 0.04, 9.92], [-0.96, 7.6, 9.95], [-0.82, 4.52, 9.92], [-2.77, 2.01, 9.93], [-1.01, 9.48, 9.85], [-2.81, 7.12, 9.94], [-5.59, 10.11, 11.51], [-3.69, 7.68, 11.51], [-5.56, 5.11, 11.51], [-3.73, 2.54, 11.51], [-3.59, 9.58, 11.51], [-5.55, 7.07, 11.51], [-3.83, 4.41, 11.51], [-5.59, 2.08, 11.51], [-2.79, 5.05, 13.11], [-0.89, 2.63, 13.11], [-2.76, 0.05, 13.11], [-0.93, 7.6, 13.11], [-0.8, 4.53, 13.11], [-2.76, 2.01, 13.11], [-1.04, 9.47, 13.11], [-2.79, 7.13, 13.11], [-5.59, 10.11, 14.71], [-3.69, 7.68, 14.71], [-5.56, 5.11, 14.71], [-3.73, 2.54, 14.71], [-3.59, 9.58, 14.71], [-5.55, 7.07, 14.71], [-3.83, 4.41, 14.71], [-5.59, 2.08, 14.71], [-2.79, 5.05, 16.31], [-0.89, 2.63, 16.31], [-2.76, 0.05, 16.31], [-0.93, 7.6, 16.31], [-0.8, 4.53, 16.31], [-2.76, 2.01, 16.31], [-1.04, 9.47, 16.31], [-2.79, 7.13, 16.31], [-5.59, 10.11, 17.91], [-3.69, 7.68, 17.91], [-5.56, 5.11, 17.91], [-3.73, 2.54, 17.91], [-3.59, 9.58, 17.91], [-5.55, 7.07, 17.91], [-3.83, 4.41, 17.91], [-5.59, 2.08, 17.91], [-2.8, 5.05, 19.52], [-0.9, 2.63, 19.47], [-2.77, 0.04, 19.52], [-0.94, 7.62, 19.47], [-0.8, 4.54, 19.5], [-2.77, 2.0, 19.49], [-1.04, 9.48, 19.52], [-2.79, 7.12, 19.46], [-5.64, 10.07, 21.24], [-3.72, 7.65, 21.03], [-5.55, 5.05, 21.16], [-3.77, 2.5, 21.07], [-3.64, 9.55, 21.1], [-5.58, 7.02, 21.07], [-3.83, 4.37, 21.12], [-5.62, 2.04, 21.09], [-2.76, 5.0, 22.72], [-0.95, 2.64, 22.57], [-2.76, 10.1, 22.69], [-0.95, 7.67, 22.56], [-0.8, 4.57, 22.67], [-2.82, 1.94, 22.64], [-1.02, 9.54, 22.69], [-2.78, 7.06, 22.54], [-5.38, 9.63, 24.63], [-3.7, 7.5, 24.07], [-5.23, 5.04, 24.37], [-3.88, 2.35, 24.19], [-3.38, 9.33, 24.35], [-5.53, 6.9, 24.11], [-3.56, 4.22, 24.44], [-5.67, 1.67, 24.22], [-8.47, 4.99, 6.5], [-6.7, 2.71, 7.08], [-8.17, 0.13, 6.95], [-6.78, 7.66, 6.98], [-6.54, 4.47, 6.78], [-8.33, 1.93, 6.87], [-6.63, 9.41, 6.58], [-8.4, 6.93, 6.86], [-11.16, 10.06, 8.18], [-9.32, 7.6, 8.32], [-0.02, 5.1, 8.27], [-9.35, 2.55, 8.32], [-9.18, 9.51, 8.31], [-11.18, 7.06, 8.33], [-9.46, 4.41, 8.19], [-11.18, 2.03, 8.37], [-8.41, 5.04, 9.85], [-6.5, 2.62, 9.96], [-8.34, 0.04, 9.92], [-6.55, 7.6, 9.95], [-6.41, 4.52, 9.92], [-8.36, 2.01, 9.93], [-6.6, 9.48, 9.85], [-8.4, 7.12, 9.94], [-11.18, 10.11, 11.51], [-9.28, 7.68, 11.51], [-11.15, 5.11, 11.51], [-9.32, 2.54, 11.51], [-9.19, 9.58, 11.51], [-11.14, 7.07, 11.51], [-9.43, 4.41, 11.51], [-11.18, 2.08, 11.51], [-8.39, 5.05, 13.11], [-6.48, 2.63, 13.11], [-8.35, 0.05, 13.11], [-6.53, 7.6, 13.11], [-6.39, 4.53, 13.11], [-8.35, 2.01, 13.11], [-6.63, 9.47, 13.11], [-8.39, 7.13, 13.11], [-11.18, 10.11, 14.71], [-9.28, 7.68, 14.71], [-11.15, 5.11, 14.71], [-9.32, 2.54, 14.71], [-9.19, 9.58, 14.71], [-11.14, 7.07, 14.71], [-9.43, 4.41, 14.71], [-11.18, 2.08, 14.71], [-8.39, 5.05, 16.31], [-6.48, 2.63, 16.31], [-8.35, 0.05, 16.31], [-6.53, 7.6, 16.31], [-6.39, 4.53, 16.31], [-8.35, 2.01, 16.31], [-6.63, 9.47, 16.31], [-8.39, 7.13, 16.31], [-11.18, 10.11, 17.91], [-9.28, 7.68, 17.91], [-11.15, 5.11, 17.91], [-9.32, 2.54, 17.91], [-9.19, 9.58, 17.91], [-11.14, 7.07, 17.91], [-9.43, 4.41, 17.91], [-11.18, 2.08, 17.91], [-8.38, 5.05, 19.54], [-6.49, 2.61, 19.51], [-8.33, 0.04, 19.53], [-6.53, 7.6, 19.5], [-6.4, 4.51, 19.53], [-8.36, 2.01, 19.5], [-6.6, 9.47, 19.55], [-8.38, 7.13, 19.48], [-11.14, 0.02, 21.11], [-9.27, 7.67, 21.07], [-11.12, 5.14, 21.09], [-9.32, 2.56, 21.09], [-9.14, 9.58, 21.14], [-11.13, 7.09, 21.0], [-9.38, 4.44, 21.2], [-11.18, 2.1, 21.02], [-8.31, 5.02, 22.87], [-6.49, 2.5, 22.74], [-8.35, 0.04, 22.82], [-6.54, 7.54, 22.66], [-6.28, 4.4, 22.89], [-8.36, 2.03, 22.7], [-6.61, 9.39, 22.92], [-8.38, 7.09, 22.67], [-0.08, 0.28, 24.35], [-9.48, 7.82, 24.05], [-11.06, 5.38, 24.18], [-9.5, 2.65, 24.11], [-9.38, 9.67, 24.3], [-11.16, 7.17, 23.98], [-9.43, 4.51, 24.49], [-0.06, 2.21, 24.05], [-1.39, 6.15, 43.01], [-0.06, 10.05, 43.83], [-7.05, 9.26, 43.21], [-5.53, 0.18, 43.9], [-8.63, 0.37, 43.04], [-8.77, 7.99, 42.88], [-2.98, 10.02, 42.88], [-3.05, 7.48, 42.79], [-6.32, 7.51, 42.47], [-4.64, 6.3, 42.42], [-0.33, 7.59, 42.11], [-10.21, 9.25, 42.3], [-8.1, 6.7, 41.45], [-6.72, 10.06, 41.38], [-2.7, 8.89, 41.18], [-0.88, 0.03, 41.31], [-4.26, 0.15, 40.71], [-4.38, 7.74, 40.51], [-9.56, 0.33, 40.61], [-9.64, 7.94, 40.42], [-1.96, 7.26, 40.08], [-0.04, 6.66, 40.04], [-7.02, 7.37, 39.8], [-5.82, 9.07, 39.76], [-3.58, 6.51, 39.0], [-2.48, 9.77, 39.05], [-9.37, 9.13, 38.72], [-7.5, 9.84, 38.71], [-11.07, 0.27, 38.39], [-11.16, 7.84, 38.23], [-5.12, 0.28, 38.22], [-5.21, 7.87, 38.07], [-8.78, 7.27, 37.79], [-6.88, 6.59, 37.75], [-2.56, 7.29, 37.45], [-1.44, 9.12, 37.45], [-10.42, 6.59, 36.66], [-9.32, 9.81, 36.66], [-5.0, 9.12, 36.36], [-3.1, 9.82, 36.33], [-6.67, 0.27, 36.04], [-6.76, 7.84, 35.88], [-0.72, 0.28, 35.87], [-0.81, 7.87, 35.72], [-4.38, 7.27, 35.44], [-2.48, 6.59, 35.4], [-9.34, 7.29, 35.1], [-8.23, 9.12, 35.1], [-6.02, 6.59, 34.31], [-4.92, 9.81, 34.31], [-0.6, 9.12, 34.01], [-9.89, 9.82, 33.99], [-2.27, 0.27, 33.69], [-2.36, 7.84, 33.54], [-7.5, 0.28, 33.52], [-7.59, 7.87, 33.38], [-11.16, 7.27, 33.09], [-9.26, 6.59, 33.05], [-4.94, 7.29, 32.75], [-3.83, 9.12, 32.75], [-1.62, 6.59, 31.96], [-0.52, 9.81, 31.96], [-7.38, 9.12, 31.67], [-5.49, 9.82, 31.64], [-9.06, 0.27, 31.34], [-9.14, 7.84, 31.19], [-3.1, 0.28, 31.18], [-3.15, 7.84, 31.03], [-6.77, 7.28, 30.73], [-4.88, 6.6, 30.74], [-0.55, 7.33, 30.35], [-10.58, 9.16, 30.38], [-8.42, 6.56, 29.63], [-7.33, 9.82, 29.62], [-2.98, 9.16, 29.39], [-1.07, 9.79, 29.27], [-4.66, 0.29, 29.06], [-4.7, 7.86, 28.96], [-9.88, 0.27, 28.74], [-9.83, 7.89, 28.69], [-2.33, 7.44, 28.1], [-0.37, 6.63, 28.43], [-7.3, 7.3, 28.06], [-6.18, 9.15, 28.1], [-4.08, 6.56, 27.34], [-2.95, 9.81, 27.36], [-9.7, 9.08, 26.85], [-7.81, 9.87, 26.86], [-0.29, 0.04, 26.43], [-0.19, 7.7, 26.75], [-5.45, 0.3, 26.61], [-5.46, 7.92, 26.51], [-8.84, 7.45, 25.71], [-7.07, 6.66, 26.14], [-2.97, 6.97, 25.63], [-1.9, 8.63, 26.2], [-1.39, 1.1, 43.01], [-0.06, 4.99, 43.83], [-7.05, 4.21, 43.21], [-5.53, 5.23, 43.9], [-8.63, 5.43, 43.04], [-8.77, 2.93, 42.88], [-2.98, 4.97, 42.88], [-3.05, 2.43, 42.79], [-6.32, 2.46, 42.47], [-4.64, 1.24, 42.42], [-0.33, 2.54, 42.11], [-10.21, 4.2, 42.3], [-8.1, 1.65, 41.45], [-6.72, 5.01, 41.38], [-2.7, 3.84, 41.18], [-0.88, 5.09, 41.31], [-4.26, 5.2, 40.71], [-4.38, 2.69, 40.51], [-9.56, 5.39, 40.61], [-9.64, 2.88, 40.42], [-1.96, 2.21, 40.08], [-0.04, 1.61, 40.04], [-7.02, 2.31, 39.8], [-5.82, 4.01, 39.76], [-3.58, 1.46, 39.0], [-2.48, 4.72, 39.05], [-9.37, 4.08, 38.72], [-7.5, 4.79, 38.71], [-11.07, 5.32, 38.39], [-11.16, 2.79, 38.23], [-5.12, 5.33, 38.22], [-5.21, 2.81, 38.07], [-8.78, 2.22, 37.79], [-6.88, 1.54, 37.75], [-2.56, 2.24, 37.45], [-1.44, 4.06, 37.45], [-10.42, 1.53, 36.66], [-9.32, 4.76, 36.66], [-5.0, 4.07, 36.36], [-3.1, 4.76, 36.33], [-6.67, 5.32, 36.04], [-6.76, 2.79, 35.88], [-0.72, 5.33, 35.87], [-0.81, 2.81, 35.72], [-4.38, 2.22, 35.44], [-2.48, 1.54, 35.4], [-9.34, 2.24, 35.1], [-8.23, 4.06, 35.1], [-6.02, 1.53, 34.31], [-4.92, 4.76, 34.31], [-0.6, 4.07, 34.01], [-9.89, 4.76, 33.99], [-2.27, 5.32, 33.69], [-2.36, 2.79, 33.54], [-7.5, 5.33, 33.52], [-7.59, 2.81, 33.38], [-11.16, 2.22, 33.09], [-9.26, 1.54, 33.05], [-4.94, 2.24, 32.75], [-3.83, 4.06, 32.75], [-1.62, 1.53, 31.96], [-0.52, 4.76, 31.96], [-7.38, 4.07, 31.67], [-5.49, 4.76, 31.64], [-9.06, 5.32, 31.34], [-9.14, 2.79, 31.19], [-3.1, 5.33, 31.18], [-3.15, 2.8, 31.07], [-6.79, 2.21, 30.76], [-4.89, 1.57, 30.76], [-0.53, 2.24, 30.36], [-10.61, 4.04, 30.35], [-8.42, 1.56, 29.61], [-7.32, 4.75, 29.62], [-2.98, 4.04, 29.39], [-1.1, 4.81, 29.27], [-4.68, 5.35, 28.98], [-4.76, 2.83, 29.02], [-9.92, 5.34, 28.69], [-9.88, 2.82, 28.66], [-2.36, 2.24, 28.43], [-0.39, 1.53, 28.32], [-7.31, 2.28, 28.07], [-6.21, 4.08, 28.03], [-4.02, 1.56, 27.42], [-2.95, 4.71, 27.34], [-9.8, 4.04, 26.64], [-7.84, 4.84, 26.91], [-0.39, 5.1, 25.92], [-0.37, 2.83, 26.8], [-5.45, 5.31, 26.32], [-5.42, 2.84, 26.57], [-8.89, 2.32, 25.79], [-7.0, 1.63, 26.09], [-2.95, 1.96, 25.71], [-1.98, 3.79, 25.91]], "relaxed_positions_A": [[-2.88, 4.99, 6.5], [-1.11, 2.71, 7.08], [-2.58, 0.13, 6.95], [-1.18, 7.66, 6.98], [-0.95, 4.47, 6.78], [-2.73, 1.93, 6.87], [-1.04, 9.41, 6.58], [-2.81, 6.93, 6.86], [-5.57, 10.06, 8.18], [-3.72, 7.6, 8.32], [-5.61, 5.1, 8.27], [-3.76, 2.55, 8.32], [-3.59, 9.51, 8.31], [-5.59, 7.06, 8.33], [-3.86, 4.41, 8.19], [-5.59, 2.03, 8.37], [-2.82, 5.04, 9.85], [-0.91, 2.62, 9.96], [-2.75, 0.04, 9.92], [-0.96, 7.6, 9.95], [-0.82, 4.52, 9.92], [-2.77, 2.01, 9.93], [-1.01, 9.48, 9.85], [-2.81, 7.12, 9.94], [-5.59, 10.11, 11.51], [-3.69, 7.68, 11.51], [-5.56, 5.11, 11.51], [-3.73, 2.54, 11.51], [-3.59, 9.58, 11.51], [-5.55, 7.07, 11.51], [-3.83, 4.41, 11.51], [-5.59, 2.08, 11.51], [-2.79, 5.05, 13.11], [-0.89, 2.63, 13.11], [-2.76, 0.05, 13.11], [-0.93, 7.6, 13.11], [-0.8, 4.53, 13.11], [-2.76, 2.01, 13.11], [-1.04, 9.47, 13.11], [-2.79, 7.13, 13.11], [-5.59, 10.11, 14.71], [-3.69, 7.68, 14.71], [-5.56, 5.11, 14.71], [-3.73, 2.54, 14.71], [-3.59, 9.58, 14.71], [-5.55, 7.07, 14.71], [-3.83, 4.41, 14.71], [-5.59, 2.08, 14.71], [-2.79, 5.05, 16.31], [-0.89, 2.63, 16.31], [-2.76, 0.05, 16.31], [-0.93, 7.6, 16.31], [-0.8, 4.53, 16.31], [-2.76, 2.01, 16.31], [-1.04, 9.47, 16.31], [-2.79, 7.13, 16.31], [-5.59, 10.11, 17.91], [-3.69, 7.68, 17.91], [-5.56, 5.11, 17.91], [-3.73, 2.54, 17.91], [-3.59, 9.58, 17.91], [-5.55, 7.07, 17.91], [-3.83, 4.41, 17.91], [-5.59, 2.08, 17.91], [-2.8, 5.04, 19.52], [-0.9, 2.63, 19.48], [-2.77, 0.05, 19.52], [-0.94, 7.62, 19.47], [-0.8, 4.53, 19.51], [-2.77, 2.01, 19.5], [-1.04, 9.49, 19.52], [-2.79, 7.12, 19.47], [-5.64, 10.06, 21.25], [-3.72, 7.65, 21.03], [-5.55, 5.06, 21.16], [-3.77, 2.5, 21.08], [-3.65, 9.55, 21.1], [-5.58, 7.03, 21.08], [-3.83, 4.37, 21.13], [-5.63, 2.03, 21.1], [-2.76, 4.99, 22.72], [-0.95, 2.64, 22.58], [-2.77, 10.11, 22.69], [-0.96, 7.68, 22.57], [-0.79, 4.57, 22.71], [-2.83, 1.95, 22.65], [-1.03, 9.55, 22.7], [-2.77, 7.05, 22.54], [-5.38, 9.58, 24.67], [-3.69, 7.5, 24.07], [-5.22, 5.04, 24.37], [-3.88, 2.35, 24.2], [-3.38, 9.33, 24.35], [-5.53, 6.9, 24.12], [-3.56, 4.23, 24.45], [-5.67, 1.68, 24.24], [-8.47, 4.99, 6.5], [-6.7, 2.71, 7.08], [-8.17, 0.13, 6.95], [-6.78, 7.66, 6.98], [-6.54, 4.47, 6.78], [-8.33, 1.93, 6.87], [-6.63, 9.41, 6.58], [-8.4, 6.93, 6.86], [-11.16, 10.06, 8.18], [-9.32, 7.6, 8.32], [-0.02, 5.1, 8.27], [-9.35, 2.55, 8.32], [-9.18, 9.51, 8.31], [-11.18, 7.06, 8.33], [-9.46, 4.41, 8.19], [-11.18, 2.03, 8.37], [-8.41, 5.04, 9.85], [-6.5, 2.62, 9.96], [-8.34, 0.04, 9.92], [-6.55, 7.6, 9.95], [-6.41, 4.52, 9.92], [-8.36, 2.01, 9.93], [-6.6, 9.48, 9.85], [-8.4, 7.12, 9.94], [-11.18, 10.11, 11.51], [-9.28, 7.68, 11.51], [-11.15, 5.11, 11.51], [-9.32, 2.54, 11.51], [-9.19, 9.58, 11.51], [-11.14, 7.07, 11.51], [-9.43, 4.41, 11.51], [-11.18, 2.08, 11.51], [-8.39, 5.05, 13.11], [-6.48, 2.63, 13.11], [-8.35, 0.05, 13.11], [-6.53, 7.6, 13.11], [-6.39, 4.53, 13.11], [-8.35, 2.01, 13.11], [-6.63, 9.47, 13.11], [-8.39, 7.13, 13.11], [-11.18, 10.11, 14.71], [-9.28, 7.68, 14.71], [-11.15, 5.11, 14.71], [-9.32, 2.54, 14.71], [-9.19, 9.58, 14.71], [-11.14, 7.07, 14.71], [-9.43, 4.41, 14.71], [-11.18, 2.08, 14.71], [-8.39, 5.05, 16.31], [-6.48, 2.63, 16.31], [-8.35, 0.05, 16.31], [-6.53, 7.6, 16.31], [-6.39, 4.53, 16.31], [-8.35, 2.01, 16.31], [-6.63, 9.47, 16.31], [-8.39, 7.13, 16.31], [-11.18, 10.11, 17.91], [-9.28, 7.68, 17.91], [-11.15, 5.11, 17.91], [-9.32, 2.54, 17.91], [-9.19, 9.58, 17.91], [-11.14, 7.07, 17.91], [-9.43, 4.41, 17.91], [-11.18, 2.08, 17.91], [-8.39, 5.04, 19.54], [-6.49, 2.6, 19.51], [-8.33, 0.05, 19.53], [-6.53, 7.6, 19.5], [-6.4, 4.51, 19.54], [-8.36, 2.02, 19.51], [-6.6, 9.48, 19.55], [-8.38, 7.12, 19.49], [-11.14, 0.02, 21.12], [-9.27, 7.67, 21.08], [-11.12, 5.15, 21.1], [-9.33, 2.56, 21.1], [-9.13, 9.58, 21.16], [-11.13, 7.1, 21.01], [-9.38, 4.44, 21.21], [-11.18, 2.1, 21.03], [-8.31, 5.01, 22.87], [-6.49, 2.5, 22.74], [-8.35, 0.05, 22.84], [-6.55, 7.55, 22.67], [-6.28, 4.4, 22.9], [-8.36, 2.03, 22.72], [-6.61, 9.39, 22.96], [-8.39, 7.09, 22.69], [-0.12, 0.29, 24.37], [-9.49, 7.83, 24.06], [-11.05, 5.41, 24.2], [-9.5, 2.65, 24.12], [-9.39, 9.68, 24.34], [-11.18, 7.2, 24.02], [-9.43, 4.51, 24.51], [-0.06, 2.21, 24.08], [-1.36, 6.15, 43.01], [-0.03, 10.05, 43.83], [-7.02, 9.26, 43.21], [-5.5, 0.17, 43.9], [-8.59, 0.37, 43.04], [-8.74, 7.99, 42.88], [-2.94, 10.02, 42.88], [-3.01, 7.48, 42.79], [-6.29, 7.51, 42.47], [-4.61, 6.3, 42.42], [-0.3, 7.59, 42.1], [-10.18, 9.25, 42.3], [-8.07, 6.7, 41.44], [-6.68, 10.06, 41.38], [-2.67, 8.89, 41.18], [-0.85, 0.03, 41.31], [-4.23, 0.15, 40.71], [-4.35, 7.74, 40.51], [-9.53, 0.33, 40.6], [-9.6, 7.94, 40.42], [-1.93, 7.26, 40.08], [-0.01, 6.66, 40.04], [-6.99, 7.37, 39.8], [-5.79, 9.07, 39.76], [-3.55, 6.51, 38.99], [-2.45, 9.77, 39.05], [-9.34, 9.13, 38.72], [-7.47, 9.84, 38.71], [-11.04, 0.27, 38.39], [-11.13, 7.84, 38.23], [-5.09, 0.28, 38.22], [-5.18, 7.87, 38.07], [-8.75, 7.27, 37.79], [-6.85, 6.59, 37.74], [-2.53, 7.29, 37.45], [-1.41, 9.12, 37.44], [-10.39, 6.59, 36.66], [-9.29, 9.81, 36.66], [-4.96, 9.12, 36.36], [-3.07, 9.82, 36.33], [-6.64, 0.27, 36.04], [-6.73, 7.84, 35.88], [-0.69, 0.28, 35.87], [-0.78, 7.87, 35.72], [-4.35, 7.27, 35.44], [-2.45, 6.59, 35.4], [-9.31, 7.29, 35.1], [-8.19, 9.12, 35.1], [-5.99, 6.59, 34.31], [-4.89, 9.81, 34.31], [-0.56, 9.12, 34.01], [-9.86, 9.82, 33.98], [-2.24, 0.27, 33.69], [-2.33, 7.84, 33.53], [-7.47, 0.28, 33.52], [-7.56, 7.87, 33.37], [-11.13, 7.27, 33.09], [-9.23, 6.59, 33.05], [-4.91, 7.29, 32.75], [-3.8, 9.12, 32.75], [-1.59, 6.59, 31.96], [-0.49, 9.81, 31.96], [-7.35, 9.12, 31.66], [-5.46, 9.82, 31.64], [-9.03, 0.27, 31.34], [-9.11, 7.84, 31.19], [-3.07, 0.28, 31.17], [-3.12, 7.84, 31.03], [-6.74, 7.27, 30.74], [-4.84, 6.6, 30.73], [-0.51, 7.32, 30.36], [-10.54, 9.15, 30.37], [-8.38, 6.57, 29.62], [-7.31, 9.8, 29.62], [-2.95, 9.16, 29.37], [-1.03, 9.77, 29.27], [-4.64, 0.29, 29.06], [-4.68, 7.86, 28.96], [-9.84, 0.27, 28.74], [-9.79, 7.89, 28.69], [-2.3, 7.42, 28.09], [-0.33, 6.63, 28.42], [-7.24, 7.28, 28.06], [-6.15, 9.15, 28.1], [-4.06, 6.56, 27.33], [-2.92, 9.8, 27.35], [-9.67, 9.11, 26.81], [-7.77, 9.86, 26.86], [-0.27, 0.07, 26.45], [-0.15, 7.73, 26.76], [-5.42, 0.31, 26.62], [-5.44, 7.95, 26.5], [-8.83, 7.46, 25.72], [-7.06, 6.66, 26.12], [-2.96, 6.96, 25.62], [-1.88, 8.61, 26.2], [-1.36, 1.1, 43.01], [-0.03, 4.99, 43.83], [-7.02, 4.21, 43.21], [-5.5, 5.23, 43.9], [-8.59, 5.43, 43.04], [-8.74, 2.93, 42.88], [-2.94, 4.97, 42.88], [-3.02, 2.43, 42.79], [-6.29, 2.46, 42.47], [-4.61, 1.24, 42.42], [-0.3, 2.54, 42.1], [-10.18, 4.2, 42.3], [-8.07, 1.65, 41.44], [-6.68, 5.01, 41.38], [-2.67, 3.84, 41.18], [-0.85, 5.09, 41.31], [-4.23, 5.2, 40.71], [-4.35, 2.69, 40.51], [-9.53, 5.39, 40.6], [-9.6, 2.88, 40.42], [-1.93, 2.21, 40.08], [-0.01, 1.61, 40.04], [-6.99, 2.31, 39.8], [-5.79, 4.01, 39.76], [-3.55, 1.46, 38.99], [-2.45, 4.71, 39.05], [-9.34, 4.08, 38.72], [-7.47, 4.79, 38.71], [-11.04, 5.32, 38.39], [-11.13, 2.79, 38.23], [-5.09, 5.33, 38.22], [-5.18, 2.81, 38.07], [-8.75, 2.22, 37.79], [-6.85, 1.54, 37.74], [-2.53, 2.24, 37.45], [-1.41, 4.06, 37.44], [-10.39, 1.53, 36.66], [-9.29, 4.76, 36.66], [-4.96, 4.07, 36.36], [-3.07, 4.76, 36.33], [-6.64, 5.32, 36.04], [-6.73, 2.79, 35.88], [-0.69, 5.33, 35.87], [-0.78, 2.81, 35.72], [-4.35, 2.22, 35.44], [-2.45, 1.54, 35.4], [-9.31, 2.24, 35.1], [-8.2, 4.06, 35.1], [-5.99, 1.53, 34.31], [-4.89, 4.76, 34.31], [-0.57, 4.07, 34.01], [-9.86, 4.76, 33.98], [-2.24, 5.32, 33.69], [-2.33, 2.79, 33.53], [-7.47, 5.33, 33.52], [-7.56, 2.81, 33.37], [-11.13, 2.22, 33.09], [-9.23, 1.54, 33.05], [-4.91, 2.24, 32.75], [-3.8, 4.06, 32.75], [-1.59, 1.53, 31.96], [-0.49, 4.76, 31.96], [-7.35, 4.07, 31.66], [-5.46, 4.76, 31.64], [-9.03, 5.32, 31.34], [-9.11, 2.79, 31.19], [-3.07, 5.33, 31.17], [-3.12, 2.8, 31.07], [-6.76, 2.2, 30.78], [-4.85, 1.57, 30.74], [-0.49, 2.23, 30.37], [-10.57, 4.04, 30.34], [-8.39, 1.56, 29.6], [-7.29, 4.74, 29.63], [-2.95, 4.04, 29.38], [-1.07, 4.8, 29.26], [-4.65, 5.36, 28.98], [-4.73, 2.84, 29.02], [-9.88, 5.34, 28.71], [-9.85, 2.81, 28.66], [-2.34, 2.2, 28.46], [-0.37, 1.52, 28.31], [-7.28, 2.28, 28.07], [-6.19, 4.08, 28.03], [-3.99, 1.57, 27.41], [-2.92, 4.69, 27.33], [-9.78, 4.04, 26.66], [-7.82, 4.85, 26.91], [-0.36, 5.12, 25.95], [-0.37, 2.84, 26.82], [-5.43, 5.31, 26.33], [-5.4, 2.85, 26.58], [-8.88, 2.32, 25.8], [-6.97, 1.64, 26.06], [-2.93, 1.98, 25.71], [-1.95, 3.81, 25.88]], "largest_force_eV_per_A": 0.02}, "run_times": ["structure search with the learned potential PET-MAD and D3 (384 atoms): 1,119 s on 16 vCPUs (Intel Xeon).", "r²SCAN+rVV10 potentials and edges of a bulk crystal in our DFT code, 2 runs (8 to 12 atoms): 4 to 9 s each on 16 vCPUs (AMD EPYC).", "HSE06 band edges of a bulk crystal in our DFT code, 2 runs (8 to 12 atoms): 8 to 15 s each on 16 vCPUs (AMD EPYC, Intel Xeon).", "r²SCAN+rVV10 relaxation of a slab in our DFT code, 3 runs (192 to 384 atoms): 164 to 1,283 s each on 16 vCPUs (AMD EPYC, Intel Xeon).", "r²SCAN+rVV10 single point of a slab in our DFT code, 3 runs (192 to 384 atoms): 50 to 421 s each on 16 vCPUs (Intel Xeon)."]}